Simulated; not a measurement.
{"series": "Clusters of 5 Re atoms", "what_changes": "the substrate", "about": "These values are gathered from the members' own records, and the series may have further members that aren't given here. A pair of members is compared in the methods that have both. The methods disagree on it if two put it in opposite orders, each by more than any stated margin, and it's otherwise too close to tell if one is within that margin. Signs are counted likewise. A percentage is null where the mean size is within the margin. Agreement between methods doesn't show that they're right.", "quantities": [{"quantity": "heaped less flat, for the whole cluster (positive if flat is lower), in eV", "methods_and_checks": ["Slab DFT in our DFT code, on the lowest flat and heaped clusters that a search with learned potentials and DFT found. Each semilocal method relaxed those, and any hybrid's or VASP's values are single points. A positive binding is a gain. One that breaks or much stretches a bond of the slab counts as reacted, and is used only where no other was found, or where most clusters react. A cluster is heaped if an atom sits on top of others, or stands over 1.2 Å above one and clearly further from the slab, so an upright one counts. Any other is called flat, and can be tilted, puckered or even three-dimensional. Either may be a saddle. This method missed our own marks against measurements. In r²SCAN+rVV10, dimers' binding on metals had a median error of 47% (0.09 eV; always guessing the measured median gives 34%), too strong in 6 of 14, with the right sign in 10 of 11 changes over 0.1 eV. Lone atoms' binding, nearly all on metals, had a median error of 26% (0.53 eV; always guessing the measured median gives 15%), too strong in 21 of 26, with the right sign in 48 of 62 changes over 0.1 eV. Whether the flat cluster of six is the lower gave the observed wetting in 50 of 59 pairs, and wrongly said 'wets' in 9 and 'does not wet' in 0, while guessing that metals alone are wetted gets 50. No nitride, silica or passivated face was among these. The search can miss a form's lowest cluster, and the slab, its mesh or a sheet's cell can be too small. A search of twice the effort from another seed, on 25 random pairs whose surface mostly stays intact, ended over 0.1 eV lower for 8 of 129 structures and as much higher for 1 (by at most 1.2 eV, or 11% of that one's binding against free atoms). It found 6 forms that the first hadn't, and missed 3. With a denser mesh (and a metal one layer thicker) or a wider sheet, the binding per atom of 12 clusters of four against free atoms moved by at most 0.09 eV (2%). Heaped less flat moved by at most 0.11 eV (10% of its mean size), but for one case whose new search missed the lowest heap, by 2.0 eV."], "members": [{"member": "Ag(111)", "note": "Its flat form's atoms differ in height by 1.0 Å, so that form isn't a level layer. A reacted structure lies 0.6 eV lower in r²SCAN+rVV10. Its own record lists doubts.", "r²SCAN+rVV10": -1.21, "RPBE": -1.03, "PBEsol": -1.09}, {"member": "Co(0001)", "note": "Its own record lists doubts.", "RPBE": 0.01, "r²SCAN+rVV10": -0.16}, {"member": "Cu(100)", "r²SCAN+rVV10": -0.71, "RPBE": -1.15, "PBEsol": -1.05}, {"member": "Cu(111)", "r²SCAN+rVV10": -0.58, "RPBE": -0.75, "PBEsol": -0.71}, {"member": "Ir(111)", "r²SCAN+rVV10": 0.57, "RPBE": 0.28, "PBEsol": 0.52}, {"member": "Mo(110)", "r²SCAN+rVV10": 0.93, "RPBE": 0.73, "PBEsol": 0.81}, {"member": "Pt(111)", "note": "Its own record lists doubts.", "r²SCAN+rVV10": -0.36, "RPBE": -0.59, "PBEsol": -0.43}, {"member": "Rh(111)", "note": "Its own record lists doubts.", "PBEsol": 0.32, "r²SCAN+rVV10": 0.29, "RPBE": 0.06}, {"member": "Ta(110)", "note": "Its own record lists doubts.", "r²SCAN+rVV10": 2.21, "RPBE": 1.92, "PBEsol": 2.07}, {"member": "Ti(0001)", "note": "Its own record lists doubts.", "PBEsol": 1.93, "r²SCAN+rVV10": 2.04, "RPBE": 1.88}, {"member": "W(110)", "note": "Its own record lists doubts.", "r²SCAN+rVV10": 1.36, "RPBE": 1.07, "PBEsol": 1.1}, {"member": "a free monolayer of MoS₂, with one top S in 16 missing", "note": "Its flat form's atoms differ in height by 1.7 Å, so that form isn't a level layer. A reacted structure lies 1.6 eV lower in r²SCAN+rVV10. Its own record lists doubts.", "r²SCAN+rVV10": -1.98, "PBEsol": -2.21, "rev-vdW-DF2": -2.04}, {"member": "bare AlN(10-10)", "note": "In PBEsol and rev-vdW-DF2 its lone adatom is another, from a wider search. Its own record lists doubts.", "r²SCAN+rVV10": 0.26, "PBEsol": 0.12, "rev-vdW-DF2": 0.14}, {"member": "bare C54-TiSi₂(001)", "note": "A reacted structure lies 3.4 eV lower in r²SCAN+rVV10. Its own record lists doubts.", "r²SCAN+rVV10": -0.89, "RPBE": -1.01, "PBEsol": -0.91}, {"member": "bare CoSi₂(111), ending in a Si–Co–Si trilayer", "note": "Its flat form's atoms differ in height by 1.2 Å, so that form isn't a level layer. A reacted structure lies 1.4 eV lower in r²SCAN+rVV10. Its own record lists doubts.", "r²SCAN+rVV10": 0.57}, {"member": "bare GaAs(110)", "note": "Its flat form's atoms differ in height by 1.6 Å, so that form isn't a level layer. A reacted structure lies 4.2 eV lower in r²SCAN+rVV10. Its own record lists doubts.", "r²SCAN+rVV10": -0.79}, {"member": "bare GaN(10-10)", "note": "Its own record lists doubts.", "r²SCAN+rVV10": 0.45, "PBEsol": 0.16, "rev-vdW-DF2": 0.19}, {"member": "bare MgO(100)", "note": "Its flat form's atoms differ in height by 1.1 Å, so that form isn't a level layer. Its own record lists doubts.", "r²SCAN+rVV10": -1.23, "PBEsol": -0.94, "rev-vdW-DF2": -0.87}, {"member": "bare NiAl(110)", "note": "Its own record lists doubts.", "r²SCAN+rVV10": -0.27, "RPBE": -0.42}, {"member": "bare RuAl(110)", "note": "Its own record lists doubts.", "PBEsol": 0.16, "r²SCAN+rVV10": 0.25, "RPBE": 0.04}, {"member": "bare TaC(100)", "r²SCAN+rVV10": -0.72, "RPBE": -0.81, "PBEsol": -0.58}, {"member": "bare TiC(100)", "r²SCAN+rVV10": -0.03, "RPBE": -0.07, "PBEsol": 0.04}, {"member": "bare WC(0001), ending in W", "r²SCAN+rVV10": 1.13, "RPBE": 0.98, "PBEsol": 1.21}, {"member": "bare ZrN(100)", "note": "Its flat form's atoms differ in height by 1.0 Å, so that form isn't a level layer. Its own record lists doubts.", "r²SCAN+rVV10": -1.37, "RPBE": -1.29, "PBEsol": -1.32}, {"member": "bare cubic TaN(100), distorted", "note": "Its flat form's atoms differ in height by 1.1 Å, so that form isn't a level layer. A reacted structure lies 0.8 eV lower in PBEsol. Its own record lists doubts.", "PBEsol": -0.99, "r²SCAN+rVV10": -0.88, "RPBE": -0.87}, {"member": "bare monoclinic HfO₂(-111)", "note": "Its flat form's atoms differ in height by 0.9 Å, so that form isn't a level layer. Its own record lists doubts.", "r²SCAN+rVV10": -1.73, "PBEsol": -2.03, "rev-vdW-DF2": -1.85}, {"member": "bare rutile TiO₂(110)", "note": "Its own record lists doubts.", "r²SCAN+rVV10": -1.88, "PBEsol": -1.94, "rev-vdW-DF2": -1.69}, {"member": "bare wurtzite ZnO(10-10)", "note": "Its flat form's atoms differ in height by 1.4 Å, so that form isn't a level layer. A reacted structure lies 2.3 eV lower in r²SCAN+rVV10. Its own record lists doubts.", "r²SCAN+rVV10": -1.09, "PBEsol": -1.89, "rev-vdW-DF2": -1.51}, {"member": "bare α-Al₂O₃(0001)", "note": "Its flat form's atoms differ in height by 1.5 Å, so that form isn't a level layer. Its own record lists doubts.", "r²SCAN+rVV10": -0.27, "PBEsol": -0.7, "rev-vdW-DF2": -0.63}, {"member": "bare β-Mo₂N(001)", "note": "A reacted structure lies 2.0 eV lower in PBEsol. Its own record lists doubts.", "PBEsol": -1.04, "r²SCAN+rVV10": -1.06, "RPBE": -1.2}, {"member": "bare β-Si₃N₄(0001)", "note": "Its flat form's atoms differ in height by 1.0 Å, so that form isn't a level layer. Its own record lists doubts.", "r²SCAN+rVV10": 0.13, "PBEsol": 0.12, "rev-vdW-DF2": 0.08}, {"member": "bare θ-TaN(0001), ending in Ta", "note": "Its own record lists doubts.", "PBEsol": 1.6, "r²SCAN+rVV10": 1.81, "RPBE": 1.5}, {"member": "graphene", "note": "In PBEsol its lone adatom is another, from a wider search.", "r²SCAN+rVV10": -2.2, "PBEsol": -2.16, "rev-vdW-DF2": -2.08}, {"member": "monolayer 1T-PtSe₂", "note": "Its flat form's atoms differ in height by 1.1 Å, so that form isn't a level layer. A reacted structure lies 6.1 eV lower in r²SCAN+rVV10. Its own record lists doubts.", "r²SCAN+rVV10": -1.62, "PBEsol": -1.99, "rev-vdW-DF2": -1.73}, {"member": "monolayer MoSe₂", "note": "Its own record lists doubts.", "r²SCAN+rVV10": -1.91, "PBEsol": -2.29, "rev-vdW-DF2": -1.81}, {"member": "monolayer MoS₂", "note": "Its own record lists doubts.", "r²SCAN+rVV10": -2.45, "PBEsol": -2.88, "rev-vdW-DF2": -2.3}, {"member": "monolayer MoTe₂", "note": "Its flat form's atoms differ in height by 0.9 Å, so that form isn't a level layer. A reacted structure lies 10.3 eV lower in r²SCAN+rVV10. Its own record lists doubts.", "r²SCAN+rVV10": -1.83, "PBEsol": -2.02, "rev-vdW-DF2": -1.83}, {"member": "monolayer WSe₂", "note": "Its own record lists doubts.", "r²SCAN+rVV10": -2.02, "PBEsol": -2.16, "rev-vdW-DF2": -1.98}, {"member": "monolayer WS₂", "note": "In PBEsol and rev-vdW-DF2 a structure is from another search. Its own record lists doubts.", "r²SCAN+rVV10": -2.24, "PBEsol": -2.67, "rev-vdW-DF2": -2.08}, {"member": "monolayer h-BN", "note": "Its own record lists doubts.", "r²SCAN+rVV10": -2.58, "PBEsol": -2.59, "rev-vdW-DF2": -2.74}, {"member": "β-Si₃N₄(10-10) with 4.5 NH₂ and 4.5 NH per nm²", "note": "A reacted structure lies 3.6 eV lower in r²SCAN+rVV10. Its own record lists doubts.", "r²SCAN+rVV10": -2.92}], "agreement": {"margin": 0.05, "PBEsol against r²SCAN+rVV10": {"on_each_member's_sign": {"agree": 35, "disagree": 0, "too_close_to_tell": 1}, "on_each_pair's_order": {"agree": 582, "disagree": 18, "too_close_to_tell": 30}, "mean_difference": -0.139, "mean_absolute_difference_as_percent_of_the_mean_size": 15.1, "mean_absolute_difference_in_changes_between_members_as_percent_of_their_mean_size": 15.2}, "RPBE against r²SCAN+rVV10": {"on_each_member's_sign": {"agree": 18, "disagree": 0, "too_close_to_tell": 3}, "on_each_pair's_order": {"agree": 197, "disagree": 5, "too_close_to_tell": 8}, "mean_difference": -0.146, "mean_absolute_difference_as_percent_of_the_mean_size": 21.0, "mean_absolute_difference_in_changes_between_members_as_percent_of_their_mean_size": 13.9}, "rev-vdW-DF2 against r²SCAN+rVV10": {"on_each_member's_sign": {"agree": 17, "disagree": 0}, "on_each_pair's_order": {"agree": 123, "disagree": 2, "too_close_to_tell": 11}, "mean_difference": -0.0318, "mean_absolute_difference_as_percent_of_the_mean_size": 10.7, "mean_absolute_difference_in_changes_between_members_as_percent_of_their_mean_size": 21.9}}}, {"quantity": "binding per atom, against lone adatoms, in eV"}, {"quantity": "energy per atom over the bulk metal, in eV"}]}